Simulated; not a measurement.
{"reaction": "Ru(cymene) + SiH2Cl2 → RuH(SiHCl2)(cymene)", "what": "Oxidative addition in the gas: the metal inserts into the Si–H bond of SiH2Cl2.", "abbreviations": {"cymene": "p-cymene, C10H14"}, "about": "One reaction of two uncharged molecules in the gas. The first is a precursor for atomic layer or chemical vapour deposition, a fragment of one or the product of its earlier exchanges, and the other a co-reactant, etchant, by-product or radical that it may meet. Such reactions run where doses overlap, and are only analogues of those on a surface. The reaction was listed by rule, so the same pair may react faster in another way, and its molecules may never have been made. Each is taken as a monomer, though some, such as BH3 and many of Al's, dimerise. Formulas show which atoms are joined, and no multiple bonds.", "method": {"program": "PySCF 2.15.1, in Gaussian basis sets with density fitting. Elements beyond Kr have scalar-relativistic core potentials, and lighter ones no relativity.", "search": "The learned potential OrbMol-v2 searched each molecule's shapes, conformers and spins. It sought the path from random guesses with the bonds half made, and by drawing the free molecules together, and followed each saddle down on both sides. Isomers of one complex are taken to interconvert freely.", "structures": "The lowest few forms of each molecule and the lowest path's saddles were relaxed in ωB97X-D3(BJ), in def2-TZVP with def2-SVP on C and H. So were that path's intermediates, and the reactants' complex and the deepest one where the potential binds them by over 34 kJ/mol, in one whole spin. That functional also gave the harmonic vibrations (by finite differences), the dipoles, the Mayer bond orders and the Hirshfeld charges, whose free atoms are spherical, spin-restricted Hartree–Fock ones. A structure that is marked as repeated is ωB97X-V's instead, as are its vibrations.", "energies": "Single points on those structures in def2-TZVPD, with no counterpoise correction. ωB97M-V is the main method, and each molecule has the spin that is lowest in it. Open shells are unrestricted, and so is a singlet saddle, pair's complex or molecule with a partly filled d shell, where ωB97X-D3(BJ) finds that lower. Those states were tested for stability only in that functional, from which the others start. The d⁰ molecules of Cr, Ru and Os were tested too, unless a doubt says otherwise, but are taken as open shells only where all four functionals prefer that by 8 kJ/mol or more, since exact exchange favours it. Other singlet molecules are restricted and untested. r²SCAN has no exact exchange, and usually puts barriers too low. Spin–orbit coupling is left out, but for the levels of free O, OH and halogen atoms, which are from separate first-order PBE0 runs in our DFT code.", "thermal_terms": "Ideal gases at 1 bar, of rigid rotors with unscaled harmonic vibrations, each in one conformer. The entropy of modes under about 100 cm⁻¹ is damped by Grimme's formula. All the methods share these terms.", "rates": "Transition-state theory from the free reactants over each saddle, with Eckart's tunnelling. That is in series with their meeting, as hard spheres 5 Å across, and with the products' parting, by detailed balance with such a meeting (or for a single product, with its falling apart at kT/h). They're forward rates, in the limit of high pressure, with any complex in a steady state. An error of 10 kJ/mol changes one eightfold at 300 °C. The shared entropies' error can be tenfold too, and isn't in the spread."}, "known_errors": ["Against measurements on small molecules, ωB97M-V missed three of our five marks. Its reaction enthalpies are off by 7 kJ/mol on average (8%) in 27 cases with no transition metal, which passed, and by 20 (24%) in 14 with one, which missed. Its 16 rates of abstraction are off threefold on average, which passed. Its 12 other rates are off twentyfold, and their changes between like cases by 106%, which missed. The worst are its only two of transition metals: Ti(NMe2)4 with NH3 is ten million times too slow, for no known reason, and Fe(CO)4 with H2, which changes spin, 20,000 times too fast. Its 20 activation energies are off by 7 kJ/mol (42%), which missed. In that order CCSD(T), which lacks that Ti case, is off by 6%, 16%, elevenfold, eightfold and 21%. Four more cases have no calculated rate. Nearly all the rates are of silanes and germanes, and none is of Mo, W, Ru, Rh or Ir, nor of an exchange between centres, a silylation, an addition to an oxo or a transfer of O.", "In 47 random cases with a rate, most of them small, a separate search from other random starts gave one over ten times higher in 1 (2%), by 300,000 times, and over ten times lower in 2.", "DFT refines only the potential's lowest saddle for a stage, unless that fails. "], "molecules": {"Ru(cymene)": {"repeated": "So it was repeated in ωB97X-V, which gave any structure and vibrations here. ", "spin": "triplet", "other_spins_over_it_kJ_mol": {"singlet, as one determinant that mixes spins (⟨S²⟩ is 1.01 in ωB97M-V), so the pure spin's gap can be twice this": {"ωB97M-V": 33.0, "PW6B95-D3(BJ)": 28.9, "PBE0-D3(BJ)": 31.7, "r²SCAN-D4": 36.2}}, "charges_e": ["Ru +0.19"], "dipole_D": 0.45, "symmetry_number": 1}, "SiH2Cl2": {"spin": "singlet", "reacting_bonds": ["Si–H 1.47 Å, order 0.94"], "charges_e": ["Si +0.35"], "dipole_D": 1.23, "symmetry_number": 2}, "RuH(SiHCl2)(cymene)": {"spin": "singlet", "reacting_bonds": ["Ru–Si 2.22 Å, order 0.99", "Ru–H 1.61 Å, order 0.76"], "charges_e": ["Ru +0.16"], "dipole_D": 4.6, "symmetry_number": 1}}, "the_parted_bond_in_the_product": "Si–H 2.25 Å, order 0.17", "reaction_enthalpy_at_298_K_kJ_mol": {"ωB97M-V": -257.3, "PW6B95-D3(BJ)": -259.3, "PBE0-D3(BJ)": -263.6, "r²SCAN-D4": -282.6, "range": "25.3 kJ/mol, 10% of their mean size", "signs": "agree"}, "of_which_zero_point_kJ_mol": 9.4, "reaction_entropy_at_298_K_J_mol_K": -201.7, "ωB97M-V_reaction_free_energy_at_1_bar_kJ_mol": {"100 °C": -181.3, "200 °C": -160.2, "300 °C": -139.2, "400 °C": -118.3}, "paths": [{"whole_spin": "singlet", "tries": 76, "path": "The lowest found. A lower one may exist.", "stages": [{"no_barrier": "On the potential the free reactants can fall together into the product with no barrier. ωB97X-D3(BJ) single points at 18 places on that approach, from +26 to -272 kJ/mol over those molecules in their lowest spins, show none over 4 kJ/mol, though one between two of them wouldn't show, and that functional and basis tend to bind more than ωB97M-V does."}]}, {"whole_spin": "triplet", "tries": 88, "path": "The lowest found. A lower one may exist.", "stages": [{"no_barrier": "On the potential the free reactants can fall together into the product with no barrier. ωB97X-D3(BJ) single points at 23 places on that approach, from -8 to -158 kJ/mol over those molecules in their lowest spins, show none over 4 kJ/mol, though one between two of them wouldn't show, and that functional and basis tend to bind more than ωB97M-V does."}]}], "rates": {"whole_spin": "singlet", "no_saddle": "The methods enter only by the reaction's free energy, so their agreement says nothing of the rate's error.", "°C": [100, 200, 300, 400], "log10_rate_constant_cm3_per_molecule_and_s": {"hard spheres": [-9.6, -9.5, -9.5, -9.5]}, "ωB97M-V_log10_chance_per_collision": [0.0, 0.0, 0.0, 0.0], "ωB97M-V_limited_at_300_°C_by": "the reactants' meeting, so this is only a ceiling, and the need to line up can make the real rate far lower"}, "doubts": ["A single product has to lose its energy in collisions, so at a reactor's low pressure the rate can be far lower, or the product may fall apart in another way.", "Some of these results are doubtful; see the notes after them."], "notes_on_the_results": {"doubts": ["The rate is the singlet path's, which the reactants in their lowest spins can reach only by a change of spin. That crossing wasn't calculated, and can make it far slower.", "In the product an atom bridges the metal and a Si (Si–Cl 2.18 Å, order 0.80), which its formula doesn't show."]}, "run_times": ["search over shapes, conformers and spins, with the learned potential OrbMol-v2, 2 runs (25 to 30 atoms): 196 to 282 s each on 16 vCPUs (AMD EPYC).", "ωB97X-D3(BJ) relaxations and vibrations, and single points in four functionals, in PySCF, 2 runs (25 to 30 atoms): 4,987 to 11,855 s each on 16 vCPUs (AMD EPYC, Intel Xeon).", "search over shapes, conformers and spins, with the learned potential OrbMol-v2 (5 atoms): 13 s on 4 vCPUs (Intel Xeon).", "ωB97X-D3(BJ) relaxations and vibrations, and single points in four functionals, in PySCF (5 atoms): 66 s on 4 vCPUs (AMD EPYC).", "search for a reaction's path, with the learned potential OrbMol-v2, 2 runs (30 atoms): 736 to 1,187 s each on 16 vCPUs (AMD EPYC).", "ωB97X-D3(BJ) single points along a path, in PySCF, 2 runs (30 atoms): 3,279 to 5,971 s each on 16 vCPUs (AMD EPYC, Intel Xeon).", "ωB97X-D3(BJ) relaxation of a complex, its vibrations, and single points in four functionals, in PySCF (30 atoms): 8,890 s on 16 vCPUs (Intel Xeon).", "ωB97X-V relaxation of a complex, its vibrations, and single points in four functionals, in PySCF (30 atoms): 9,252 s on 32 vCPUs (AMD EPYC).", "ωB97X-V relaxations and vibrations, and single points in four functionals, in PySCF (25 atoms): 3,333 s on 32 vCPUs (Intel Xeon)."]}